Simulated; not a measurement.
{"series": "O replaced by 2 Cl (1/16 for each (1×1) cell), on bare (100) faces of the class: oxide", "what_changes": "the material, and with it the slab's cell and thickness", "about": "These values are gathered from the members' own records, and the series may have further members that aren't given here. A pair of members is compared in the methods that have both. The methods disagree on it if two put it in opposite orders, each by more than any stated margin, and it's otherwise too close to tell if one is within that margin. Signs are counted likewise. A percentage is null where the mean size is within the margin. Agreement between methods doesn't show that they're right.", "quantities": [{"quantity": "the mean energy of O(surface) + 2 HCl(g) → 2 Cl(surface) + H₂O(g), in eV", "methods_and_checks": ["r²SCAN+rVV10, on the lowest structures that a search on learned potentials and DFT's relaxations found. A mean or a change counts from the starting surface. RPBE, rev-vdW-DF2 and HSE06 are single points on the r²SCAN+rVV10 structures and lattice, and of those only rev-vdW-DF2 has dispersion. The cell keeps the untreated lattice, so a modified layer can be strained. Energies have no zero-point, thermal or spin–orbit terms, and none is a barrier. These values haven't been checked against measurements."], "members": [{"member": "bare MgO(100), at 0.7 per nm²", "note": "The added atoms lie on the surface, and break none of its back bonds.", "r²SCAN+rVV10": -0.89, "RPBE": -0.43, "rev-vdW-DF2": -0.67, "HSE06": -0.77}, {"member": "bare NiO(100), at 0.7 per nm²", "note": "The added atoms lie on the surface, and break none of its back bonds.", "r²SCAN+rVV10": -1.3, "RPBE": -0.92, "rev-vdW-DF2": -1.48, "HSE06": -0.9}], "agreement": {"margin": 0.03, "all methods": {"on_each_member's_sign": {"agree": 2, "disagree": 0}, "on_each_pair's_order": {"agree": 1, "disagree": 0}}, "RPBE against r²SCAN+rVV10": {"on_each_member's_sign": {"agree": 2, "disagree": 0}, "on_each_pair's_order": {"agree": 1, "disagree": 0}, "mean_difference": 0.42, "mean_absolute_difference_as_percent_of_the_mean_size": 38.4, "mean_absolute_difference_in_changes_between_members_as_percent_of_their_mean_size": 19.5}, "rev-vdW-DF2 against r²SCAN+rVV10": {"on_each_member's_sign": {"agree": 2, "disagree": 0}, "on_each_pair's_order": {"agree": 1, "disagree": 0}, "mean_difference": 0.02, "mean_absolute_difference_as_percent_of_the_mean_size": 18.3, "mean_absolute_difference_in_changes_between_members_as_percent_of_their_mean_size": 97.6}, "HSE06 against r²SCAN+rVV10": {"on_each_member's_sign": {"agree": 2, "disagree": 0}, "on_each_pair's_order": {"agree": 1, "disagree": 0}, "mean_difference": 0.26, "mean_absolute_difference_as_percent_of_the_mean_size": 23.7, "mean_absolute_difference_in_changes_between_members_as_percent_of_their_mean_size": 68.3}}}, {"quantity": "the rise of the vacuum level over the slab's inside, in eV", "methods_and_checks": ["r²SCAN+rVV10, on the lowest structures that a search on learned potentials and DFT's relaxations found. A mean or a change counts from the starting surface. RPBE, rev-vdW-DF2 and HSE06 are single points on the r²SCAN+rVV10 structures and lattice, and of those only rev-vdW-DF2 has dispersion. The cell keeps the untreated lattice, so a modified layer can be strained. Energies have no zero-point, thermal or spin–orbit terms, and none is a barrier. These values haven't been checked against measurements."], "members": [{"member": "bare MgO(100), at 0.7 per nm²", "r²SCAN+rVV10": 1.07, "RPBE": 1.06, "rev-vdW-DF2": 1.03, "HSE06": 1.11}, {"member": "bare NiO(100), at 0.7 per nm²", "r²SCAN+rVV10": 0.76, "RPBE": 0.7, "rev-vdW-DF2": 0.62, "HSE06": 0.85}], "agreement": {"margin": 0.03, "all methods": {"on_each_member's_sign": {"agree": 2, "disagree": 0}, "on_each_pair's_order": {"agree": 1, "disagree": 0}}, "RPBE against r²SCAN+rVV10": {"on_each_member's_sign": {"agree": 2, "disagree": 0}, "on_each_pair's_order": {"agree": 1, "disagree": 0}, "mean_difference": -0.035, "mean_absolute_difference_as_percent_of_the_mean_size": 3.8, "mean_absolute_difference_in_changes_between_members_as_percent_of_their_mean_size": 16.1}, "rev-vdW-DF2 against r²SCAN+rVV10": {"on_each_member's_sign": {"agree": 2, "disagree": 0}, "on_each_pair's_order": {"agree": 1, "disagree": 0}, "mean_difference": -0.09, "mean_absolute_difference_as_percent_of_the_mean_size": 9.8, "mean_absolute_difference_in_changes_between_members_as_percent_of_their_mean_size": 32.3}, "HSE06 against r²SCAN+rVV10": {"on_each_member's_sign": {"agree": 2, "disagree": 0}, "on_each_pair's_order": {"agree": 1, "disagree": 0}, "mean_difference": 0.065, "mean_absolute_difference_as_percent_of_the_mean_size": 7.1, "mean_absolute_difference_in_changes_between_members_as_percent_of_their_mean_size": 16.1}}}]}